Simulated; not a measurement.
{"material": "Pnma Ni₂Si(001) on Pnma Sr₂Si(100)", "family": "metals on semiconductors and insulators", "design": {"substrate": "Sr2Si", "film": "Ni2Si", "fit": 1}, "method": "One abrupt interface between two stoichiometric slabs in vacuum, at 0 K, with the film strained to the substrate. Indices are on the axes of each space group's standard setting. Each crystal was relaxed beforehand in r²SCAN+rVV10 in VASP. The learned potential PET-MAD ranked its faces and endings, and with D3 chose the arrangement, and but for magnetic metals and some other magnets set the film's thinning and inner displacements and each slab's far face, which DFT holds as they are. r²SCAN+rVV10 in our DFT code (PAW, 480 eV, dipole correction) relaxed up to 6 Å on each side of the interface, and the same atoms of each slab alone, for up to three pairs of endings. The values are those of the pair with the highest work of separation less the cost of its two cuts, which is the potential's less what the bare slabs gain in DFT. Band edges are those of the unstrained bulk crystals in HSE06, plus any spin–orbit shift from r²SCAN in VASP, lined up by the atoms' potentials in each slab's middle, and followed to the interface along any field there.", "check_against_measurements": {"summary": "The barriers were compared with published measurements on 249 pairs, whatever face was measured and with a pair's two barriers related by its measured gap, and were 0.45 eV off for electrons and 0.53 for holes (root mean square), with the largest misses on wide gaps. Their differences between two substrates under one metal beat predicting none, though for electrons only narrowly without the gaps of over 5 eV, but those between two metals on one substrate didn't: they were 0.44 eV off against 0.38, though 70% of those measured at 0.2 eV or more had the right sign. The works were compared with those of 62 pairs, mostly from liquid drops on ceramics or glass and then raised by 28% (the median by which the solid metals' calculated surface energies exceed their liquids' measured surface tensions), and were 0.76 J/m² too high on average, most of all on nitrides, SiC and diamond, and their differences were worse than predicting none (1.04 against 0.54 J/m²). The dipole is unchecked. Where two metals' barriers were calculated to differ by 0.65 eV or more, the measured difference was typically a third of that, so a ranking of metals is the calculation's, and may not hold in real contacts. The 25 electron barriers that were calculated at 0.6 eV or less, with 1.5 eV or more for holes, were 0.5 eV too low on average. About a fifth of the library was added after this comparison: most of its magnets, ordered alloys and semimetals, every crystal of over 24 atoms, and those with Pr, Nd or a noble gas. Eleven electron barriers with those metals, seven of them Cr's, were then 0.77 eV off, or 0.43 without Cr on BN, which was 2.2 eV too low. Three more were stopped unfinished.", "properties": {"electron barrier": {"bar": "missed, with an error in a change of substrate of 0.63 eV, against a bar of 0.40 and 1.31 for predicting no change", "least_change_taken_as_resolved": "0.65 eV"}, "hole barrier": {"bar": "missed, with an error in a change of substrate of 0.80 eV, against a bar of 0.40 and 1.71 for predicting no change", "least_change_taken_as_resolved": "0.8 eV"}}, "failed": {"a barrier's change between two metals on one substrate": "an error of 0.44 eV, against a bar of 0.40 and 0.38 for predicting no change", "work of separation": "an error in a change of 1.04 J/m², against a bar of 0.45 and 0.54 for predicting no change"}}, "warnings": ["Nothing tests whether the two crystals would react, or whether this interface could be grown. Other faces, endings or oxygen contents can give very different values."], "caution": "Some of these results are doubtful; see the notes after them.", "substrate": {"formula": "Sr2Si", "space_group": "Pnma", "lattice_lengths_A": [8.091, 5.12, 9.56], "face": "(100)", "cells_in_the_ending": 1, "outer_planes_before_relaxing": "Sr, Sr at 1.1 Å, Si₂ at 1.9 Å, Sr at 2.7 Å", "hse06_gap_eV": 0.79, "r2scan_rvv10_gap_without_spin_orbit_coupling_eV": 0.59, "spin_orbit_coupling_included": true, "bare_ionisation_energy_eV": 2.44, "bare_electron_affinity_eV": 1.65}, "film": {"formula": "Ni2Si", "space_group": "Pnma", "lattice_lengths_A": [4.913, 3.698, 6.996], "face": "(001)", "cells_in_the_ending": 1, "outer_planes_before_relaxing": "Ni, Si at 0.6 Å, Ni at 1.0 Å, Ni at 1.9 Å", "note": "The lattice lengths are the unstrained crystal's, and the bare levels the strained film's.", "bare_work_function_eV": 4.69}, "fit": "5 cells of Ni₂Si(001) on 2 of Sr₂Si(100), with [100] along [010], in 97.9 Å² and 192 atoms; the film is strained by +4.2% and +3.4% in the plane and −2.6% along its normal", "values": {"electron_barrier_eV": 0.32, "hole_barrier_eV": 0.47, "work_of_separation_J_per_m2": 1.97, "shortest_distance_across_A": 2.33, "interface_dipole_eV": 2.73}, "standard_errors": {}, "definitions": {"electron_barrier_eV": "The substrate's conduction edge less the Fermi level.", "hole_barrier_eV": "The Fermi level less the substrate's valence edge.", "work_of_separation_J_per_m2": "The energy to part the interface into two relaxed slabs, with the film still strained.", "shortest_distance_across_A": "The shortest distance between an atom of the substrate and one of the film.", "interface_dipole_eV": "How far joining raises the film's levels against the substrate's, from where a common vacuum level puts them."}, "search": ["the learned potential PET-MAD, with D3's dispersion, relaxed 48 placings of 3 pairs of endings, and has a work of separation of 2.12 J/m² for this one", "Sr₂Si ends, before relaxing and in one cell of its face, in Sr, Sr at 1.1 Å, Si₂ at 1.9 Å, Sr at 2.7 Å", "Ni₂Si ends, before relaxing and in one cell of its face, in Ni, Si at 0.6 Å, Ni at 1.0 Å, Ni at 1.9 Å"], "other_endings": ["in the same DFT with Ni₂Si ending in Ni, Si at 0.4 Å, Ni at 1.0 Å, Ni at 1.6 Å, which ranks 0.35 J/m² behind: electron barrier 0.25 eV, hole barrier 0.54 eV, dipole +2.71 eV and work of separation 1.78 J/m² (its joined cell's furthest atom, of Ni, moved 2.67 Å; less sure, for a rearranged joined cell)", "in the same DFT with Ni₂Si ending in Si, Ni at 0.4 Å, Ni at 1.2 Å, Si at 1.6 Å, which ranks 0.45 J/m² behind: electron barrier 0.54 eV, hole barrier 0.25 eV, dipole +2.70 eV and work of separation 1.65 J/m² (its joined cell's furthest atom, of Sr, moved 2.24 Å; less sure, for a rearranged joined cell)"], "bonding": "shortest distance across 2.33 Å (Ni–Si, the film's atom first); contacts within 1.17 times their covalent radii and 0.7 Å of both atoms' shortest: Ni–Si 6.1 per nm² at 2.33–2.52 Å, Si–Si 2.0 per nm² at 2.40–2.41 Å, Ni–Sr 12.3 per nm² at 2.78–3.57 Å, Si–Sr 4.1 per nm² at 3.11–3.21 Å", "structure": {"cell_A": [[5.12, 0.0, 0.0], [0.0, 19.12, 0.0], [0.0, 0.0, 51.2]], "symbols": "Sr Sr Si Si Sr Sr Sr Sr Si Si Sr Sr Sr Sr Si Si Sr Sr Sr Sr Si Si Sr Sr Sr Sr Si Si Sr Sr Sr Sr Si Si Sr Sr Sr Sr Si Si Sr Sr Sr Sr Si Si Sr Sr Sr Sr Si Si Sr Sr Sr Sr Si Si Sr Sr Sr Sr Si Si Sr Sr Sr Sr Si Si Sr Sr Ni Si Ni Ni Si Ni Ni Si Ni Ni Si Ni Ni Si Ni Ni Si Ni Ni Si Ni Ni Si Ni Ni Si Ni Ni Si Ni Ni Si Ni Ni Si Ni Ni Si Ni Ni Si Ni Ni Si Ni Ni Si Ni Ni Si Ni Ni Si Ni Ni Si Ni Ni Si Ni Ni Si Ni Ni Si Ni Ni Si Ni Ni Si Ni Ni Si Ni Ni Si Ni Ni Si Ni Ni Si Ni Ni Si Ni Ni Si Ni Ni Si Ni Ni Si Ni Ni Si Ni Ni Si Ni Ni Si Ni Ni Si Ni Ni Si Ni Ni Si Ni Ni Si Ni Ni Si Ni", "substrate_atoms": 72, "positions_from_the_learned_potential_A": [[1.28, 7.68, 6.63], [1.28, 3.75, 7.13], [3.84, 5.83, 7.9], [1.28, 0.95, 8.32], [3.84, 8.96, 8.98], [3.85, 3.1, 9.96], [1.29, 6.44, 10.3], [1.28, 0.73, 11.47], [3.84, 8.58, 12.18], [1.28, 3.8, 12.24], [3.84, 5.52, 13.0], [3.84, 1.68, 14.08], [1.28, 7.88, 14.39], [1.28, 4.04, 15.46], [3.84, 5.76, 16.23], [1.28, 0.98, 16.28], [3.84, 8.82, 17.05], [3.84, 3.1, 18.12], [1.28, 6.46, 18.43], [1.28, 0.74, 19.51], [3.84, 8.58, 20.27], [1.28, 3.8, 20.33], [3.84, 5.52, 21.09], [3.84, 1.68, 22.17], [1.28, 7.88, 22.48], [1.28, 4.04, 23.55], [3.84, 5.76, 24.32], [1.28, 0.98, 24.37], [3.83, 8.76, 24.97], [3.84, 2.73, 26.0], [1.23, 6.57, 26.96], [1.28, 18.62, 29.43], [3.82, 8.72, 27.93], [1.1, 4.94, 30.58], [3.81, 6.9, 30.33], [3.85, 2.87, 30.32], [1.28, 17.24, 6.63], [1.28, 13.31, 7.13], [3.84, 15.39, 7.9], [1.28, 10.51, 8.32], [3.84, 18.52, 8.98], [3.85, 12.66, 9.96], [1.29, 16.0, 10.3], [1.28, 10.29, 11.47], [3.84, 18.14, 12.18], [1.28, 13.36, 12.24], [3.84, 15.08, 13.0], [3.84, 11.24, 14.08], [1.28, 17.44, 14.39], [1.28, 13.6, 15.46], [3.84, 15.32, 16.23], [1.28, 10.54, 16.28], [3.84, 18.38, 17.05], [3.84, 12.66, 18.12], [1.28, 16.02, 18.43], [1.28, 10.3, 19.51], [3.84, 18.14, 20.27], [1.28, 13.36, 20.33], [3.84, 15.08, 21.09], [3.84, 11.24, 22.17], [1.28, 17.44, 22.48], [1.28, 13.6, 23.55], [3.84, 15.32, 24.32], [1.28, 10.54, 24.37], [3.84, 18.32, 25.27], [3.85, 12.4, 25.97], [1.28, 15.95, 26.67], [1.26, 10.3, 27.84], [3.84, 17.39, 28.17], [1.08, 12.69, 30.58], [3.88, 14.89, 30.16], [3.82, 10.71, 30.42], [3.82, 10.72, 44.57], [5.01, 12.63, 44.2], [2.25, 12.63, 43.83], [0.61, 10.71, 43.07], [2.8, 10.72, 42.62], [4.16, 12.62, 42.01], [1.6, 12.63, 41.4], [0.29, 10.71, 40.81], [3.13, 10.72, 40.42], [4.84, 12.62, 39.62], [2.55, 12.64, 39.27], [1.25, 10.72, 38.65], [3.81, 10.71, 38.0], [5.11, 12.63, 37.38], [2.29, 12.63, 37.03], [0.57, 10.73, 36.22], [2.86, 10.72, 35.86], [4.17, 12.64, 35.2], [1.59, 12.64, 34.61], [0.25, 10.74, 34.01], [3.17, 10.71, 33.61], [4.84, 12.68, 32.71], [2.55, 12.69, 32.51], [1.26, 10.8, 32.0], [3.82, 14.54, 44.57], [5.01, 16.45, 44.2], [2.25, 16.45, 43.83], [0.61, 14.54, 43.07], [2.8, 14.54, 42.62], [4.16, 16.45, 42.01], [1.6, 16.45, 41.4], [0.29, 14.53, 40.81], [3.13, 14.54, 40.42], [4.84, 16.44, 39.62], [2.55, 16.46, 39.27], [1.25, 14.54, 38.65], [3.81, 14.54, 38.0], [5.11, 16.46, 37.38], [2.28, 16.45, 37.05], [0.56, 14.54, 36.22], [2.85, 14.54, 35.86], [4.16, 16.45, 35.27], [1.59, 16.5, 34.64], [0.27, 14.57, 34.0], [3.17, 14.6, 33.61], [4.78, 16.47, 32.82], [2.41, 16.49, 32.42], [1.27, 14.57, 31.97], [3.82, 18.36, 44.57], [5.01, 1.16, 44.2], [2.25, 1.16, 43.83], [0.61, 18.36, 43.07], [2.8, 18.36, 42.62], [4.16, 1.15, 42.01], [1.6, 1.15, 41.4], [0.29, 18.36, 40.81], [3.13, 18.37, 40.42], [4.84, 1.14, 39.62], [2.55, 1.16, 39.27], [1.25, 18.37, 38.65], [3.81, 18.36, 38.0], [5.11, 1.16, 37.38], [2.28, 1.16, 37.04], [0.59, 18.37, 36.28], [2.85, 18.37, 35.85], [4.16, 1.17, 35.26], [1.59, 1.13, 34.63], [0.15, 18.37, 34.15], [3.16, 18.37, 33.59], [4.78, 1.14, 32.79], [2.41, 1.12, 32.42], [1.19, 18.36, 32.25], [3.82, 3.07, 44.57], [5.01, 4.98, 44.2], [2.25, 4.98, 43.83], [0.61, 3.07, 43.07], [2.8, 3.07, 42.62], [4.16, 4.98, 42.01], [1.6, 4.98, 41.4], [0.29, 3.06, 40.81], [3.13, 3.07, 40.42], [4.84, 4.97, 39.62], [2.55, 4.99, 39.27], [1.25, 3.07, 38.65], [3.81, 3.07, 38.0], [5.11, 4.99, 37.38], [2.29, 4.99, 37.03], [0.56, 3.07, 36.22], [2.85, 3.07, 35.86], [4.16, 4.98, 35.2], [1.59, 4.97, 34.62], [0.26, 3.05, 33.99], [3.16, 3.02, 33.61], [4.84, 4.95, 32.7], [2.54, 4.95, 32.51], [1.26, 3.04, 31.95], [3.82, 6.89, 44.57], [5.01, 8.8, 44.2], [2.25, 8.8, 43.83], [0.61, 6.89, 43.07], [2.8, 6.89, 42.62], [4.16, 8.8, 42.01], [1.6, 8.8, 41.4], [0.29, 6.89, 40.81], [3.13, 6.89, 40.42], [4.84, 8.79, 39.62], [2.55, 8.81, 39.27], [1.25, 6.89, 38.65], [3.81, 6.89, 38.0], [5.11, 8.81, 37.38], [2.29, 8.81, 37.05], [0.57, 6.89, 36.23], [2.86, 6.9, 35.86], [4.15, 8.81, 35.25], [1.59, 8.81, 34.67], [0.25, 6.88, 34.02], [3.17, 6.92, 33.6], [4.82, 8.81, 32.82], [2.33, 8.81, 32.45], [1.25, 6.83, 32.01]], "relaxed_positions_A": [[1.28, 7.68, 6.63], [1.28, 3.75, 7.13], [3.84, 5.83, 7.9], [1.28, 0.95, 8.32], [3.84, 8.96, 8.98], [3.85, 3.1, 9.96], [1.29, 6.44, 10.3], [1.28, 0.73, 11.47], [3.84, 8.58, 12.18], [1.28, 3.8, 12.24], [3.84, 5.52, 13.0], [3.84, 1.68, 14.08], [1.28, 7.88, 14.39], [1.28, 4.04, 15.46], [3.84, 5.76, 16.23], [1.28, 0.98, 16.28], [3.84, 8.82, 17.05], [3.84, 3.1, 18.12], [1.28, 6.46, 18.43], [1.28, 0.74, 19.51], [3.84, 8.58, 20.27], [1.28, 3.8, 20.33], [3.84, 5.52, 21.09], [3.84, 1.68, 22.17], [1.28, 7.88, 22.48], [1.28, 4.04, 23.55], [3.84, 5.76, 24.32], [1.28, 0.98, 24.37], [3.83, 8.75, 24.95], [3.85, 2.77, 25.98], [1.24, 6.58, 26.94], [1.29, 18.54, 29.48], [3.82, 8.73, 27.89], [1.08, 4.93, 30.66], [3.82, 6.92, 30.32], [3.85, 2.87, 30.31], [1.28, 17.24, 6.63], [1.28, 13.31, 7.13], [3.84, 15.39, 7.9], [1.28, 10.51, 8.32], [3.84, 18.52, 8.98], [3.85, 12.66, 9.96], [1.29, 16.0, 10.3], [1.28, 10.29, 11.47], [3.84, 18.14, 12.18], [1.28, 13.36, 12.24], [3.84, 15.08, 13.0], [3.84, 11.24, 14.08], [1.28, 17.44, 14.39], [1.28, 13.6, 15.46], [3.84, 15.32, 16.23], [1.28, 10.54, 16.28], [3.84, 18.38, 17.05], [3.84, 12.66, 18.12], [1.28, 16.02, 18.43], [1.28, 10.3, 19.51], [3.84, 18.14, 20.27], [1.28, 13.36, 20.33], [3.84, 15.08, 21.09], [3.84, 11.24, 22.17], [1.28, 17.44, 22.48], [1.28, 13.6, 23.55], [3.84, 15.32, 24.32], [1.28, 10.54, 24.37], [3.84, 18.33, 25.29], [3.84, 12.34, 25.96], [1.28, 15.89, 26.7], [1.26, 10.29, 27.89], [3.85, 17.3, 28.14], [1.1, 12.68, 30.65], [3.89, 14.88, 30.18], [3.85, 10.67, 30.44], [3.84, 10.71, 44.58], [5.03, 12.62, 44.21], [2.27, 12.62, 43.85], [0.64, 10.71, 43.09], [2.83, 10.71, 42.64], [4.19, 12.62, 42.02], [1.62, 12.62, 41.41], [0.31, 10.7, 40.83], [3.15, 10.71, 40.44], [4.87, 12.61, 39.63], [2.57, 12.63, 39.29], [1.27, 10.71, 38.67], [3.83, 10.71, 38.02], [5.13, 12.63, 37.4], [2.31, 12.62, 37.06], [0.57, 10.72, 36.22], [2.85, 10.71, 35.89], [4.15, 12.64, 35.25], [1.59, 12.64, 34.62], [0.26, 10.72, 34.01], [3.16, 10.69, 33.67], [4.86, 12.67, 32.76], [2.59, 12.68, 32.54], [1.28, 10.78, 32.02], [3.84, 14.53, 44.58], [5.03, 16.45, 44.21], [2.27, 16.44, 43.85], [0.64, 14.53, 43.09], [2.83, 14.53, 42.64], [4.19, 16.44, 42.02], [1.62, 16.44, 41.41], [0.31, 14.53, 40.83], [3.15, 14.54, 40.44], [4.87, 16.43, 39.63], [2.57, 16.45, 39.29], [1.27, 14.54, 38.67], [3.83, 14.53, 38.02], [5.13, 16.45, 37.4], [2.3, 16.45, 37.08], [0.57, 14.54, 36.23], [2.84, 14.54, 35.89], [4.16, 16.46, 35.32], [1.59, 16.48, 34.65], [0.26, 14.57, 34.02], [3.16, 14.61, 33.66], [4.77, 16.46, 32.86], [2.43, 16.49, 32.45], [1.27, 14.55, 32.02], [3.84, 18.36, 44.58], [5.03, 1.15, 44.21], [2.27, 1.15, 43.85], [0.64, 18.36, 43.09], [2.83, 18.36, 42.64], [4.19, 1.15, 42.02], [1.62, 1.15, 41.41], [0.31, 18.35, 40.83], [3.15, 18.36, 40.44], [4.87, 1.14, 39.63], [2.57, 1.16, 39.29], [1.27, 18.36, 38.67], [3.83, 18.36, 38.02], [5.13, 1.16, 37.4], [2.3, 1.15, 37.07], [0.59, 18.36, 36.29], [2.84, 18.36, 35.88], [4.16, 1.15, 35.31], [1.59, 1.13, 34.64], [0.15, 18.36, 34.16], [3.14, 18.36, 33.64], [4.77, 1.13, 32.83], [2.43, 1.1, 32.44], [1.17, 18.35, 32.25], [3.84, 3.06, 44.58], [5.03, 4.97, 44.21], [2.27, 4.97, 43.85], [0.64, 3.06, 43.09], [2.83, 3.06, 42.64], [4.19, 4.97, 42.02], [1.62, 4.97, 41.41], [0.31, 3.05, 40.83], [3.15, 3.06, 40.44], [4.87, 4.96, 39.63], [2.57, 4.98, 39.29], [1.27, 3.06, 38.67], [3.83, 3.06, 38.02], [5.13, 4.98, 37.4], [2.31, 4.98, 37.06], [0.57, 3.07, 36.23], [2.84, 3.06, 35.89], [4.15, 4.97, 35.24], [1.59, 4.97, 34.63], [0.26, 3.03, 34.01], [3.15, 3.0, 33.66], [4.85, 4.93, 32.76], [2.57, 4.93, 32.55], [1.26, 3.02, 31.99], [3.84, 6.89, 44.58], [5.03, 8.8, 44.21], [2.27, 8.8, 43.85], [0.64, 6.88, 43.09], [2.83, 6.88, 42.64], [4.19, 8.79, 42.02], [1.62, 8.79, 41.41], [0.31, 6.88, 40.83], [3.15, 6.89, 40.44], [4.87, 8.78, 39.63], [2.57, 8.81, 39.29], [1.27, 6.89, 38.67], [3.83, 6.88, 38.02], [5.13, 8.8, 37.4], [2.3, 8.8, 37.08], [0.57, 6.89, 36.24], [2.85, 6.89, 35.89], [4.16, 8.8, 35.3], [1.59, 8.79, 34.66], [0.24, 6.87, 34.04], [3.16, 6.91, 33.66], [4.81, 8.8, 32.84], [2.37, 8.8, 32.48], [1.25, 6.82, 32.06]], "largest_force_eV_per_A": 0.023}, "notes_on_the_results": {"known_limit": "The crystals have begun to react or mix, which the values include, where atoms have lost at least half of their shortest bonds to their own crystal and are bonded to the other: 1 Sr of Sr₂Si (from Si to Ni). Against measurements of liquid metals on crystals with a gap, this method's works of separation did worse than predicting no change. They are those of ideal, clean faces, and can be many times the measured ones, above all on diamond, SiC and nitrides.", "warnings": ["The joined cell has rearranged, moving an atom of Si in Sr₂Si by 2.5 Å, and another search could end elsewhere."]}, "run_times": ["structure search with the learned potential PET-MAD and D3 (192 atoms): 555 s on 16 vCPUs (AMD EPYC).", "r²SCAN+rVV10 potentials and edges of a bulk crystal in our DFT code (12 atoms): 6 s on 16 vCPUs (AMD EPYC).", "HSE06 band edges of a bulk crystal in our DFT code (12 atoms): 10 s on 16 vCPUs (AMD EPYC).", "r²SCAN+rVV10 relaxation of a slab in our DFT code, 7 runs (72 to 192 atoms): 163 to 1,781 s each on 16 vCPUs (AMD EPYC, Intel Xeon).", "r²SCAN+rVV10 single point of a slab in our DFT code, 3 runs (192 atoms): 226 to 270 s each on 60 vCPUs (AMD EPYC).", "r²SCAN+rVV10 single point of a slab in our DFT code, 4 runs (72 to 120 atoms): 58 to 335 s each on 16 vCPUs (AMD EPYC, Intel Xeon)."]}